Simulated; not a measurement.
{"reaction": "Si(CH3)3(NHSi(CH3)3) + Si(NH2)(OSiH3)3 → Si(CH3)3(NH2) + Si(CH3)3(NHSi(OSiH3)3)", "site": "Si(NH2)(OSiH3)3 stands for an amino group on oxide. The surface is silicon oxynitride.", "what": "Exchange. It breaks Si–N and Si–N, and makes Si–N and Si–N.", "about": "In area-selective deposition, unwanted growth often starts at a few sites or flaws of the surface that should stay bare. This is one first reaction at such a site, of a precursor, a fragment of one, an inhibitor, a co-reactant or a by-product. The second reactant is a small molecule that stands for one site of a surface, and its other groups only cap the bonds that would go on into the solid. It's free in the gas, so it lacks the solid's stiffness, crowding and neighbouring sites, and a cap that bends round and binds can set a value or a trend. Each molecule is taken as a monomer, though some dimerise, as many of Al's do. The entropies and rates are those of two free molecules, so they don't give a chance of sticking to a surface. The reaction was listed by rule, so the same pair may react faster in another way, and its molecules may never have been made. A complex may be held by a cap, and needn't be the lowest. Formulas show which atoms were joined at the start, and no multiple bonds.", "method": {"program": "PySCF 2.15.1, in Gaussian basis sets with density fitting. Elements beyond Kr have scalar-relativistic core potentials, and lighter ones no relativity.", "search": "The learned potential OrbMol-v2 searched each molecule's shapes, conformers and spins. It sought the path from random guesses with the bonds half made, and by drawing the free molecules together, and followed each saddle down on both sides. Isomers of one complex are taken to interconvert freely.", "structures": "The lowest few forms of each molecule and the lowest path's saddles were relaxed in ωB97X-D3(BJ), in def2-TZVP with def2-SVP on C and H. So were that path's intermediates, and the reactants' complex and the deepest one where the potential binds them by over 34 kJ/mol, in one whole spin. That functional also gave the harmonic vibrations (by finite differences), the dipoles, the Mayer bond orders and the Hirshfeld charges, whose free atoms are spherical, spin-restricted Hartree–Fock ones.", "energies": "Single points on those structures in def2-TZVPD, with no counterpoise correction. ωB97M-V is the main method, and each molecule has the spin that is lowest in it. Open shells are unrestricted, and so is a singlet saddle, pair's complex or molecule with a partly filled d shell, where ωB97X-D3(BJ) finds that lower. Those states were tested for stability only in that functional, from which the others start. The d⁰ molecules of Cr, Ru and Os were tested too, unless a doubt says otherwise, but are taken as open shells only where all four functionals prefer that by 8 kJ/mol or more, since exact exchange favours it. Other singlet molecules are restricted and untested. r²SCAN has no exact exchange, and usually puts barriers too low. Spin–orbit coupling is left out, but for the levels of free O, OH and halogen atoms, which are from separate first-order PBE0 runs in our DFT code.", "thermal_terms": "Ideal gases at 1 bar, of rigid rotors with unscaled harmonic vibrations, each in one conformer. The entropy of modes under about 100 cm⁻¹ is damped by Grimme's formula. All the methods share these terms.", "rates": "Transition-state theory from the free reactants over each saddle, with Eckart's tunnelling. That is in series with their meeting, as hard spheres 5 Å across, and with the products' parting, by detailed balance with such a meeting (or for a single product, with its falling apart at kT/h). They're forward rates, in the limit of high pressure, with any complex in a steady state. An error of 10 kJ/mol changes one eightfold at 300 °C. The shared entropies' error can be tenfold too, and isn't in the spread."}, "known_errors": ["Against measurements on small molecules, ωB97M-V missed three of our five marks. Its reaction enthalpies are off by 7 kJ/mol on average (8%) in 27 cases with no transition metal, which passed, and by 20 (24%) in 14 with one, which missed. Its 16 rates of abstraction are off threefold on average, which passed. Its 12 other rates are off twentyfold, and their changes between like cases by 106%, which missed. The worst are its only two of transition metals: Ti(NMe2)4 with NH3 is ten million times too slow, for no known reason, and Fe(CO)4 with H2, which changes spin, 20,000 times too fast. Its 20 activation energies are off by 7 kJ/mol (42%), which missed. In that order CCSD(T), which lacks that Ti case, is off by 6%, 16%, elevenfold, eightfold and 21%. Four more cases have no calculated rate. Nearly all the rates are of silanes and germanes, and none is of Mo, W, Ru, Rh or Ir, nor of an exchange between centres, a silylation, an addition to an oxo or a transfer of O.", "In 47 random cases with a rate, most of them small, a separate search from other random starts gave one over ten times higher in 1 (2%), by 300,000 times, and over ten times lower in 2.", "DFT refines only the potential's lowest saddle for a stage, unless that fails. ", "No site's model was checked against a measurement on a surface. So a small difference between two sites may be chance."], "molecules": {"Si(CH3)3(NHSi(CH3)3)": {"spin": "singlet", "reacting_bonds": ["Si–N 1.73 Å, order 1.08"], "charges_e": ["Si +0.42"], "dipole_D": 0.46, "symmetry_number": 2}, "Si(NH2)(OSiH3)3": {"spin": "singlet", "reacting_bonds": ["Si–N 1.70 Å, order 1.31"], "charges_e": ["Si +0.58"], "dipole_D": 1.16, "symmetry_number": 1}, "Si(CH3)3(NH2)": {"spin": "singlet", "reacting_bonds": ["Si–N 1.73 Å, order 1.15"], "charges_e": ["Si +0.41"], "dipole_D": 0.75, "symmetry_number": 1}, "Si(CH3)3(NHSi(OSiH3)3)": {"spin": "singlet", "reacting_bonds": ["Si–N 1.69 Å, order 1.25"], "charges_e": ["Si +0.58"], "dipole_D": 1.21, "symmetry_number": 1}}, "reaction_enthalpy_at_298_K_kJ_mol": {"ωB97M-V": -6.0, "PW6B95-D3(BJ)": -6.6, "PBE0-D3(BJ)": -7.1, "r²SCAN-D4": -6.2, "range": "1.1 kJ/mol, of values near zero", "signs": "agree"}, "of_which_zero_point_kJ_mol": 0.0, "reaction_entropy_at_298_K_J_mol_K": -8.9, "ωB97M-V_reaction_free_energy_at_1_bar_kJ_mol": {"100 °C": -2.6, "200 °C": -1.5, "300 °C": -0.4, "400 °C": 0.7}, "paths": [{"whole_spin": "singlet", "tries": 272, "path": "The lowest found. A lower one may exist.", "stages": [{"saddle_between": "the reactants' complex and the products' complex, by descents on the potential, whose saddle is like this one", "imaginary_mode_cm-1": "61i", "enthalpy_over_the_free_reactants_at_298_K_kJ_mol": {"ωB97M-V": 89.4, "PW6B95-D3(BJ)": 77.2, "PBE0-D3(BJ)": 82.0, "r²SCAN-D4": 94.0, "range": "16.8 kJ/mol, 20% of their mean size", "signs": "agree"}, "of_which_zero_point_kJ_mol": 22.1, "entropy_at_298_K_J_mol_K": -295.1, "parting": ["Si–N 2.03 Å, order 0.60", "Si–N 1.90 Å, order 0.90"], "forming": ["Si–N 1.99 Å, order 0.70", "Si–N 1.83 Å, order 0.83"], "charge_on_the_first_reactants_atoms_e": 0.13, "structure_Å": "C 0.00 0.00 0.00; H -1.03 0.28 0.26; H 0.54 -0.22 0.93; H -0.05 -0.94 -0.58; Si 0.81 1.39 -1.01; C -0.72 1.81 -2.07; H -1.60 1.98 -1.42; H -0.60 2.71 -2.70; H -0.99 0.97 -2.73; C 1.01 2.91 0.08; H 1.31 3.82 -0.45; H 0.02 3.11 0.53; H 1.72 2.75 0.91; N 1.88 1.48 -2.73; H 1.26 1.38 -3.53; Si 2.79 3.00 -3.06; C 1.57 4.39 -3.30; H 0.89 4.16 -4.14; H 2.13 5.30 -3.56; H 0.96 4.60 -2.41; C 4.02 3.34 -1.70; H 3.55 3.51 -0.72; H 4.75 2.53 -1.62; H 4.57 4.26 -1.97; C 3.73 2.80 -4.66; H 4.31 3.72 -4.85; H 3.06 2.65 -5.52; H 4.44 1.96 -4.63; N 2.60 0.57 -0.68; H 3.30 1.25 -0.41; H 2.61 -0.18 0.00; Si 2.87 -0.03 -2.46; O 2.92 -0.42 -4.15; Si 2.38 -0.27 -5.66; H 1.24 0.70 -5.71; H 1.90 -1.58 -6.19; H 3.44 0.23 -6.57; O 2.04 -1.41 -2.06; Si 1.32 -2.52 -3.04; H 0.36 -1.85 -3.96; H 2.30 -3.30 -3.83; H 0.56 -3.44 -2.16; O 4.52 0.03 -2.32; Si 5.63 -0.64 -3.33; H 6.94 -0.56 -2.63; H 5.32 -2.07 -3.60; H 5.74 0.09 -4.62"}], "lowest_complexes_found": [{"what": "the products' complex", "enthalpy_over_the_free_reactants_at_298_K_kJ_mol": {"ωB97M-V": -39.8, "PW6B95-D3(BJ)": -42.5, "PBE0-D3(BJ)": -44.9, "r²SCAN-D4": -39.6, "range": "5.3 kJ/mol, 13% of their mean size", "signs": "agree"}, "entropy_at_298_K_J_mol_K": -195.6, "parting": ["Si–N 3.95 Å, order 0.00", "Si–N 3.80 Å, order 0.00"], "forming": ["Si–N 1.75 Å, order 1.07", "Si–N 1.68 Å, order 1.28"], "charge_on_the_first_reactants_atoms_e": 0.06}, {"what": "the reactants' complex", "enthalpy_over_the_free_reactants_at_298_K_kJ_mol": {"ωB97M-V": -31.4, "PW6B95-D3(BJ)": -34.2, "PBE0-D3(BJ)": -35.9, "r²SCAN-D4": -31.4, "range": "4.5 kJ/mol, 14% of their mean size", "signs": "agree"}, "entropy_at_298_K_J_mol_K": -208.1, "parting": ["Si–N 1.74 Å, order 1.03", "Si–N 1.69 Å, order 1.29"], "forming": ["Si–N 3.86 Å, order 0.00", "Si–N 3.76 Å, order 0.00"], "charge_on_the_first_reactants_atoms_e": 0.03}]}], "rates": {"°C": [100, 200, 300, 400], "log10_rate_constant_cm3_per_molecule_and_s": {"ωB97M-V": [-34.2, -31.2, -29.3, -27.8], "PW6B95-D3(BJ)": [-32.5, -29.9, -28.2, -26.9], "PBE0-D3(BJ)": [-33.2, -30.4, -28.6, -27.3], "r²SCAN-D4": [-34.8, -31.7, -29.7, -28.2], "range": [2.3, 1.8, 1.5, 1.3]}, "ωB97M-V_log10_chance_per_collision": [-24.6, -21.7, -19.7, -18.3], "ωB97M-V_limited_at_300_°C_by": "a saddle", "ωB97M-V_tunnelling_factor_at_the_highest_saddle": [1.0, 1.0, 1.0, 1.0]}, "run_times": ["search over shapes, conformers and spins, with the learned potential OrbMol-v2, 2 runs (28 to 31 atoms): 100 to 125 s each on 16 vCPUs (AMD EPYC, Intel Xeon).", "ωB97X-D3(BJ) relaxations and vibrations, and single points in four functionals, in PySCF, 2 runs (16 to 28 atoms): 289 to 2,268 s each on 8 vCPUs (AMD EPYC, Intel Xeon).", "search over shapes, conformers and spins, with the learned potential OrbMol-v2, 2 runs (16 to 19 atoms): 22 to 65 s each on 4 vCPUs (Intel Xeon).", "ωB97X-D3(BJ) relaxations and vibrations, and single points in four functionals, in PySCF (19 atoms): 1,183 s on 16 vCPUs (AMD EPYC).", "ωB97X-D3(BJ) relaxations and vibrations, and single points in four functionals, in PySCF (31 atoms): 2,613 s on 32 vCPUs (AMD EPYC).", "search for a reaction's path, with the learned potential OrbMol-v2 (47 atoms): 7,241 s on 16 vCPUs (AMD EPYC).", "ωB97X-D3(BJ) saddle search and vibrations, and single points in four functionals, in PySCF (47 atoms): 15,957 s on 32 vCPUs (AMD EPYC).", "ωB97X-D3(BJ) relaxation of a complex, its vibrations, and single points in four functionals, in PySCF, 2 runs (47 atoms): 15,521 to 16,146 s each on 32 vCPUs (AMD EPYC).", "search for a reaction's path, with the learned potential OrbMol-v2 (47 atoms): 5,208 s on 32 vCPUs (AMD EPYC)."]}